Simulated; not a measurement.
{"material": "Fm-3m PbF₂(110) on P4/nmm CaHI(001)", "family": "junctions of semiconductors and insulators", "design": {"substrate": "CaHI", "film": "PbF2", "fit": 1}, "method": "One abrupt interface between two stoichiometric slabs in vacuum, at 0 K, with the film strained to the substrate. Indices are on the axes of each space group's standard setting. Each crystal was relaxed beforehand in r²SCAN+rVV10 in VASP. The learned potential PET-MAD ranked its faces and endings, and with D3 chose the arrangement, and but for magnetic metals and some other magnets set the film's thinning and inner displacements and each slab's far face, which DFT holds as they are. r²SCAN+rVV10 in our DFT code (PAW, 480 eV, dipole correction) relaxed up to 6 Å on each side of the interface, and the same atoms of each slab alone, for up to three pairs of endings. The values are those of the pair with the highest work of separation less the cost of its two cuts, which is the potential's less what the bare slabs gain in DFT. Band edges are those of the unstrained bulk crystals in HSE06, plus any spin–orbit shift, lined up by the atoms' potentials in each slab's middle, and followed to the interface along any field there. The spin–orbit shifts of PbF₂ are HSE06's own, on that build. They're how far the whole zone's edges move, against the mean potential, when the coupling is turned on. The spin–orbit shifts of CaHI are from r²SCAN in VASP.", "check_against_measurements": {"summary": "The valence offsets were compared with published measurements on 103 pairs, whatever face was measured, and the conduction offsets on 40, many of them derived from measured gaps. They were 0.91 and 0.93 eV off (root mean square). Half of the valence offsets were within 0.38 eV, but 19 missed by over 1 eV, and the worst by 3.9 eV. Sorted afterwards, those with a face that is said to be made neutral by a partly filled plane, or with a warning of a field, did no better than predicting no change, and those with a gap of over 6 eV were about 1.2 eV off. The work and the dipole are unchecked. About a fifth of the library was added after this comparison: most of its magnets, ordered alloys and semimetals, every crystal of over 24 atoms, and those with Pr, Nd or a noble gas.", "properties": {"valence offset": {"bar": "missed, with a mean error in a change of 0.92 eV, against a bar of 0.35 and 1.76 for predicting no change", "least_change_taken_as_resolved": "0.95 eV"}, "conduction offset": {"bar": "missed, with a mean error in a change of 0.70 eV, against a bar of 0.35 and 1.42 for predicting no change", "least_change_taken_as_resolved": "0.95 eV"}}}, "known_limit": "Our DFT code often warns that a k-mesh, which is shifted off Γ, lacks the crystal's symmetry. For 107 bulk crystals with that warning, the HSE06 gaps were within 0.1 eV of VASP's. Its effect on the slabs is untested.", "warnings": ["Nothing tests how far the two crystals would react in time, or whether this interface could be grown. Other faces, endings or oxygen contents can give very different values."], "caution": "Some of these results are doubtful; see the notes after them.", "substrate": {"formula": "CaHI", "space_group": "P4/nmm", "lattice_lengths_A": [4.012, 4.012, 8.758], "face": "(001)", "cells_in_the_ending": 1, "outer_planes_before_relaxing": "I, Ca at 1.6 Å, H₂ at 2.8 Å", "on_the_relaxed_bare_face": "each element's outermost atom lies at a depth of 0.0 Å for I, 1.6 Å for Ca and 2.8 Å for H", "hse06_gap_eV": 3.91, "r2scan_rvv10_gap_without_spin_orbit_coupling_eV": 3.6, "spin_orbit_coupling_included": true, "bare_ionisation_energy_eV": 6.61, "bare_electron_affinity_eV": 2.69}, "film": {"formula": "PbF2", "space_group": "Fm-3m", "lattice_lengths_A": [5.894, 5.894, 5.894], "face": "(110)", "cells_in_the_ending": 1, "outer_planes_before_relaxing": "PbF₂, PbF₂ at 2.1 Å", "on_the_relaxed_bare_face": "each element's outermost atom lies at a depth of 0.0 Å for Pb and 0.0 Å for F", "note": "The lattice lengths are the unstrained crystal's, and the bare levels the strained film's.", "hse06_gap_eV": 5.32, "r2scan_rvv10_gap_without_spin_orbit_coupling_eV": 4.88, "spin_orbit_coupling_included": true, "bare_ionisation_energy_eV": 7.19, "bare_electron_affinity_eV": 1.87}, "fit": "2 cells of PbF₂(110) on 3 of CaHI(001), with [1-10] along [100], in 48.3 Å² and 108 atoms; the film is strained by +2.1% and −3.7% in the plane and +1.0% along its normal", "values": {"valence_offset_eV": -0.65, "conduction_offset_eV": 0.76, "work_of_separation_J_per_m2": 0.19, "shortest_distance_across_A": 3.44, "interface_dipole_eV": -0.07, "alignment": "straddling (type I), with the lower conduction edge in CaHI and the higher valence edge in CaHI"}, "standard_errors": {}, "definitions": {"valence_offset_eV": "The film's valence edge less the substrate's.", "conduction_offset_eV": "The film's conduction edge less the substrate's.", "work_of_separation_J_per_m2": "The energy to part the interface into two relaxed slabs, with the film still strained.", "shortest_distance_across_A": "The shortest distance between an atom of the substrate and one of the film.", "interface_dipole_eV": "How far joining raises the film's levels against the substrate's, from where a common vacuum level puts them."}, "search": ["the learned potential PET-MAD, with D3's dispersion, relaxed 32 placings, and has a work of separation of 0.21 J/m² for this one", "CaHI ends, before relaxing and in one cell of its face, in I, Ca at 1.6 Å, H₂ at 2.8 Å", "PbF₂ ends, before relaxing and in one cell of its face, in PbF₂, PbF₂ at 2.1 Å"], "other_endings": [], "bonding": "shortest distance across 3.44 Å (F–I, the film's atom first); contacts within 1.17 times their covalent radii and 0.7 Å of both atoms' shortest: none", "structure": {"cell_A": [[4.012, 0.0, 0.0], [0.0, 12.035, 0.0], [0.0, 0.0, 57.6]], "symbols": "I Ca H H Ca I I Ca H H Ca I I Ca H H Ca I I Ca H H Ca I I Ca H H Ca I I Ca H H Ca I I Ca H H Ca I I Ca H H Ca I I Ca H H Ca I Pb F F Pb F F Pb F F Pb F F Pb F F Pb F F Pb F F Pb F F Pb F F Pb F F Pb F F Pb F F Pb F F Pb F F Pb F F Pb F F Pb F F Pb F F", "substrate_atoms": 54, "positions_from_the_learned_potential_A": [[2.01, 12.03, 7.26], [0.0, 2.0, 8.85], [0.0, 12.03, 10.06], [2.0, 2.01, 10.06], [2.01, 0.0, 11.27], [0.0, 2.01, 12.84], [2.01, 0.0, 16.03], [0.0, 2.01, 17.6], [0.0, 0.0, 18.82], [2.01, 2.01, 18.82], [2.01, 0.0, 20.03], [0.0, 2.01, 21.6], [2.01, 0.0, 24.79], [4.01, 2.02, 26.35], [4.01, 0.0, 27.55], [2.0, 2.02, 27.56], [2.0, 0.0, 28.75], [0.0, 2.0, 30.33], [2.01, 4.01, 7.26], [0.0, 6.02, 8.85], [0.0, 4.01, 10.06], [2.0, 6.02, 10.06], [2.01, 4.01, 11.27], [0.0, 6.02, 12.84], [2.01, 4.01, 16.03], [0.0, 6.02, 17.6], [0.0, 4.01, 18.82], [2.01, 6.02, 18.82], [2.01, 4.01, 20.03], [0.0, 6.02, 21.6], [2.01, 4.01, 24.79], [4.01, 6.02, 26.35], [4.01, 4.02, 27.56], [2.0, 6.02, 27.56], [2.0, 4.03, 28.78], [4.01, 6.02, 30.39], [2.01, 8.02, 7.26], [0.0, 10.03, 8.85], [0.0, 8.02, 10.06], [2.0, 10.03, 10.06], [2.01, 8.02, 11.27], [0.0, 10.03, 12.84], [2.01, 8.02, 16.03], [0.0, 10.03, 17.6], [0.0, 8.02, 18.82], [2.01, 10.03, 18.82], [2.01, 8.02, 20.03], [0.0, 10.03, 21.6], [2.01, 8.02, 24.79], [4.01, 10.02, 26.35], [4.01, 8.02, 27.56], [2.0, 10.03, 27.56], [2.0, 8.01, 28.77], [0.0, 10.04, 30.32], [2.01, 3.17, 50.34], [0.01, 1.72, 50.31], [0.01, 10.63, 50.29], [0.01, 0.16, 48.44], [2.02, 10.59, 48.41], [2.01, 1.77, 48.41], [2.02, 3.17, 46.19], [0.02, 1.64, 46.21], [0.01, 10.71, 46.21], [0.01, 0.16, 44.11], [2.02, 10.66, 44.11], [2.02, 1.69, 44.11], [2.02, 3.17, 42.0], [0.01, 1.63, 42.0], [0.01, 10.72, 42.0], [0.01, 0.16, 39.9], [2.02, 10.66, 39.9], [2.02, 1.69, 39.9], [2.02, 3.17, 37.82], [0.01, 1.65, 37.8], [0.01, 10.7, 37.8], [0.01, 0.15, 35.58], [2.02, 10.58, 35.61], [2.02, 1.76, 35.61], [2.01, 3.16, 33.67], [0.02, 1.7, 33.72], [0.01, 10.63, 33.72], [2.01, 9.19, 50.34], [0.01, 7.74, 50.31], [0.01, 4.61, 50.29], [0.01, 6.18, 48.44], [2.02, 4.57, 48.41], [2.01, 7.78, 48.41], [2.02, 9.19, 46.19], [0.02, 7.66, 46.21], [0.01, 4.69, 46.21], [0.01, 6.18, 44.11], [2.02, 4.64, 44.11], [2.02, 7.71, 44.11], [2.02, 9.18, 42.0], [0.01, 7.65, 42.0], [0.01, 4.7, 42.0], [0.01, 6.18, 39.9], [2.02, 4.64, 39.9], [2.02, 7.71, 39.9], [2.02, 9.18, 37.82], [0.01, 7.65, 37.79], [0.01, 4.69, 37.79], [0.01, 6.17, 35.57], [2.02, 4.57, 35.6], [2.01, 7.77, 35.6], [2.01, 9.17, 33.67], [0.01, 7.72, 33.67], [0.01, 4.61, 33.69]], "relaxed_positions_A": [[2.01, 12.03, 7.26], [0.0, 2.0, 8.85], [0.0, 12.03, 10.06], [2.0, 2.01, 10.06], [2.01, 0.0, 11.27], [0.0, 2.01, 12.84], [2.01, 0.0, 16.03], [0.0, 2.01, 17.6], [0.0, 0.0, 18.82], [2.01, 2.01, 18.82], [2.01, 0.0, 20.03], [0.0, 2.01, 21.6], [2.01, 0.0, 24.79], [4.01, 2.01, 26.35], [4.01, 0.0, 27.56], [2.0, 2.01, 27.56], [2.0, 0.0, 28.75], [-0.0, 2.01, 30.33], [2.01, 4.01, 7.26], [0.0, 6.02, 8.85], [0.0, 4.01, 10.06], [2.0, 6.02, 10.06], [2.01, 4.01, 11.27], [0.0, 6.02, 12.84], [2.01, 4.01, 16.03], [0.0, 6.02, 17.6], [0.0, 4.01, 18.82], [2.01, 6.02, 18.82], [2.01, 4.01, 20.03], [0.0, 6.02, 21.6], [2.01, 4.01, 24.79], [4.01, 6.02, 26.35], [4.01, 4.02, 27.56], [2.0, 6.02, 27.55], [2.0, 4.03, 28.77], [4.01, 6.02, 30.38], [2.01, 8.02, 7.26], [0.0, 10.03, 8.85], [0.0, 8.02, 10.06], [2.0, 10.03, 10.06], [2.01, 8.02, 11.27], [0.0, 10.03, 12.84], [2.01, 8.02, 16.03], [0.0, 10.03, 17.6], [0.0, 8.02, 18.82], [2.01, 10.03, 18.82], [2.01, 8.02, 20.03], [0.0, 10.03, 21.6], [2.01, 8.02, 24.79], [4.01, 10.03, 26.35], [4.01, 8.02, 27.56], [2.0, 10.03, 27.56], [2.0, 8.01, 28.76], [-0.0, 10.03, 30.33], [2.01, 3.17, 50.32], [0.01, 1.71, 50.28], [0.01, 10.62, 50.27], [0.01, 0.16, 48.42], [2.01, 10.58, 48.38], [2.01, 1.76, 48.38], [2.02, 3.16, 46.16], [0.02, 1.63, 46.18], [0.01, 10.7, 46.18], [0.01, 0.15, 44.08], [2.02, 10.65, 44.08], [2.01, 1.69, 44.08], [2.02, 3.16, 41.98], [0.01, 1.63, 41.98], [0.01, 10.71, 41.98], [0.01, 0.15, 39.87], [2.02, 10.65, 39.87], [2.01, 1.69, 39.87], [2.02, 3.18, 37.81], [0.01, 1.65, 37.8], [0.02, 10.7, 37.79], [0.01, 0.16, 35.59], [2.02, 10.58, 35.61], [2.02, 1.77, 35.6], [2.02, 3.16, 33.68], [0.01, 1.7, 33.76], [0.01, 10.63, 33.76], [2.01, 9.18, 50.32], [0.01, 7.73, 50.28], [0.01, 4.61, 50.27], [0.01, 6.17, 48.42], [2.01, 4.57, 48.38], [2.01, 7.78, 48.38], [2.02, 9.18, 46.16], [0.02, 7.65, 46.18], [0.01, 4.69, 46.18], [0.01, 6.17, 44.08], [2.02, 4.64, 44.08], [2.01, 7.7, 44.08], [2.02, 9.18, 41.98], [0.01, 7.64, 41.98], [0.01, 4.69, 41.98], [0.01, 6.17, 39.87], [2.02, 4.64, 39.87], [2.01, 7.7, 39.87], [2.02, 9.18, 37.81], [0.01, 7.65, 37.78], [0.01, 4.7, 37.77], [0.01, 6.17, 35.56], [2.01, 4.57, 35.59], [2.02, 7.78, 35.6], [2.02, 9.18, 33.68], [0.01, 7.73, 33.7], [0.01, 4.6, 33.71]], "largest_force_eV_per_A": 0.057}, "notes_on_the_results": {"warnings": ["The comparison with measurements had no search of the whole zone, and took every spin–orbit shift from r²SCAN, so it doesn't test how the edges of PbF₂ are found here."]}, "run_times": ["structure search with the learned potential PET-MAD and D3 (108 atoms): 253 s on 16 vCPUs (AMD EPYC).", "r²SCAN+rVV10 potentials and edges of a bulk crystal in our DFT code, 2 runs (3 to 6 atoms): 4 to 5 s each on 16 vCPUs (AMD EPYC).", "HSE06 band edges of a bulk crystal in our DFT code, 2 runs (3 to 6 atoms): 6 to 10 s each on 16 vCPUs (AMD EPYC).", "r²SCAN+rVV10 relaxation of a slab in our DFT code, 3 runs (54 to 108 atoms): 37 to 159 s each on 16 vCPUs (AMD EPYC, Intel Xeon).", "r²SCAN+rVV10 single point of a slab in our DFT code, 3 runs (54 to 108 atoms): 20 to 97 s each on 16 vCPUs (AMD EPYC, Intel Xeon).", "HSE06 band edges of CaHI, at listed points and over the zone, in our DFT code (6 atoms): 13 s on 16 vCPUs (AMD EPYC).", "HSE06 band edges of PbF₂, at listed points and over the zone, in our DFT code (3 atoms): 8 s on 16 vCPUs (AMD EPYC).", "HSE06 band edges of PbF₂ over the zone, without and with spin–orbit coupling, each started from r²SCAN, in our DFT code (3 atoms): 28 s on 16 vCPUs (Intel Xeon)."]}